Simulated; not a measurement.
{"material": "Fddd RuGa₂(001) on Fm-3m GeTe(111)", "family": "junctions of semiconductors and insulators", "design": {"substrate": "GeTe Fm-3m", "film": "RuGa2", "fit": 1}, "method": "One abrupt interface between two stoichiometric slabs in vacuum, at 0 K, with the film strained to the substrate. Indices are on the axes of each space group's standard setting. Each crystal was relaxed beforehand in r²SCAN+rVV10 in VASP. The learned potential PET-MAD ranked its faces and endings, and with D3 chose the arrangement, and but for magnetic metals and some other magnets set the film's thinning and inner displacements and each slab's far face, which DFT holds as they are. r²SCAN+rVV10 in our DFT code (PAW, 480 eV, dipole correction) relaxed up to 6 Å on each side of the interface, and the same atoms of each slab alone, for up to three pairs of endings. The values are those of the pair with the highest work of separation less the cost of its two cuts, which is the potential's less what the bare slabs gain in DFT. Band edges are those of the unstrained bulk crystals in HSE06, plus any spin–orbit shift from r²SCAN in VASP, lined up by the atoms' potentials in each slab's middle, and followed to the interface along any field there.", "check_against_measurements": {"summary": "The valence offsets were compared with published measurements on 103 pairs, whatever face was measured, and the conduction offsets on 40, many of them derived from measured gaps. They were 0.91 and 0.93 eV off (root mean square). Half of the valence offsets were within 0.38 eV, but 19 missed by over 1 eV, and the worst by 3.9 eV. Sorted afterwards, those with a face that is said to be made neutral by a partly filled plane, or with a warning of a field, did no better than predicting no change, and those with a gap of over 6 eV were about 1.2 eV off. The work and the dipole are unchecked. About a fifth of the library was added after this comparison: most of its magnets, ordered alloys and semimetals, every crystal of over 24 atoms, and those with Pr, Nd or a noble gas.", "properties": {"valence offset": {"bar": "missed, with a mean error in a change of 0.92 eV, against a bar of 0.35 and 1.76 for predicting no change", "least_change_taken_as_resolved": "0.95 eV"}, "conduction offset": {"bar": "missed, with a mean error in a change of 0.70 eV, against a bar of 0.35 and 1.42 for predicting no change", "least_change_taken_as_resolved": "0.95 eV"}}}, "known_limit": "Our DFT code often warns that a k-mesh, which is shifted off Γ, lacks the crystal's symmetry. For 107 bulk crystals with that warning, the HSE06 gaps were within 0.1 eV of VASP's. Its effect on the slabs is untested.", "warnings": ["Spin–orbit coupling may close or invert GeTe's gap, which these edges don't allow for, so they may be out by a few tenths of an eV.", "Nothing tests how far the two crystals would react in time, or whether this interface could be grown. Other faces, endings or oxygen contents can give very different values."], "caution": "Some of these results are doubtful; see the notes after them.", "substrate": {"formula": "GeTe", "space_group": "Fm-3m", "lattice_lengths_A": [5.945, 5.945, 5.945], "face": "(111)", "cells_in_the_ending": 2, "outer_planes_before_relaxing": "Ge, Te₂ at 1.7 Å", "on_the_relaxed_bare_face": "each element's outermost atom lies at a depth of 0.0 Å for Ge and 1.3 Å for Te", "hse06_gap_eV": 0.28, "r2scan_rvv10_gap_without_spin_orbit_coupling_eV": 0.12, "spin_orbit_coupling_included": true, "bare_ionisation_energy_eV": 4.43, "bare_electron_affinity_eV": 4.15}, "film": {"formula": "RuGa2", "space_group": "Fddd", "lattice_lengths_A": [4.714, 8.158, 8.668], "face": "(001)", "cells_in_the_ending": 1, "outer_planes_before_relaxing": "RuGa₂, RuGa₂ at 2.2 Å", "on_the_relaxed_bare_face": "each element's outermost atom lies at a depth of 0.0 Å for Ga and 0.2 Å for Ru", "note": "The lattice lengths are the unstrained crystal's, and the bare levels the strained film's.", "hse06_gap_eV": 0.59, "r2scan_rvv10_gap_without_spin_orbit_coupling_eV": 0.28, "spin_orbit_coupling_included": true, "bare_ionisation_energy_eV": 4.21, "bare_electron_affinity_eV": 3.63}, "fit": "3 cells of RuGa₂(001) on 4 of GeTe(111), with [310] along [01-1], in 61.2 Å² and 155 atoms; the film is strained by +3.1% and +3.0% in the plane and −1.7% along its normal", "values": {"valence_offset_eV": 0.33, "conduction_offset_eV": 0.64, "work_of_separation_J_per_m2": 1.4, "shortest_distance_across_A": 2.33, "interface_dipole_eV": 0.11, "alignment": "a broken gap (type III), with the lower conduction edge in GeTe and the higher valence edge in RuGa₂"}, "standard_errors": {"valence_offset_eV": 0.2, "conduction_offset_eV": 0.2, "interface_dipole_eV": 0.2}, "definitions": {"valence_offset_eV": "The film's valence edge less the substrate's.", "conduction_offset_eV": "The film's conduction edge less the substrate's.", "work_of_separation_J_per_m2": "The energy to part the interface into two relaxed slabs, with the film still strained.", "shortest_distance_across_A": "The shortest distance between an atom of the substrate and one of the film.", "interface_dipole_eV": "How far joining raises the film's levels against the substrate's, from where a common vacuum level puts them.", "standard_errors": "Rough allowances for tied endings, a field in a slab, charge in r²SCAN's bands or a semimetal's gap on the k-mesh. They aren't statistical, and leave out the method's own error."}, "search": ["the learned potential PET-MAD, with D3's dispersion, relaxed 30 placings, and has a work of separation of 1.53 J/m² for this one", "GeTe(111) is made neutral by a partly filled outer plane, and ends, before relaxing and in 2 cells of its face, in Ge, Te₂ at 1.7 Å", "RuGa₂ ends, before relaxing and in one cell of its face, in RuGa₂, RuGa₂ at 2.2 Å"], "other_endings": [], "bonding": "shortest distance across 2.33 Å (Ru–Ge, the film's atom first); contacts within 1.17 times their covalent radii and 0.7 Å of both atoms' shortest: Ru–Ge 3.3 per nm² at 2.33–2.38 Å, Ru–Te 1.6 per nm² at 2.75 Å", "structure": {"cell_A": [[4.204, 7.281, 0.0], [-8.407, 0.0, 0.0], [0.0, 0.0, 60.48]], "symbols": "Ge Te Te Ge Ge Te Te Ge Ge Te Te Ge Ge Te Te Ge Ge Te Te Ge Ge Te Te Ge Ge Te Te Ge Ge Te Te Ge Ge Te Te Ge Ge Te Te Ge Ge Te Te Ge Ge Te Te Ge Ge Te Te Ge Ge Te Te Ge Ru Ga Ga Ru Ga Ga Ru Ga Ga Ru Ga Ga Ru Ga Ga Ru Ga Ga Ru Ga Ga Ru Ga Ga Ru Ga Ga Ru Ga Ga Ru Ga Ga Ru Ga Ga Ru Ga Ga Ru Ga Ga Ru Ga Ga Ru Ga Ga Ru Ga Ga Ru Ga Ga Ru Ga Ga Ru Ga Ga Ru Ga Ga Ru Ga Ga Ru Ga Ga Ru Ga Ga Ru Ga Ga Ru Ga Ga Ru Ga Ga Ru Ga Ga Ru Ga Ga Ru Ga Ga Ru Ga Ga Ru Ga Ga Ru Ga Ga", "substrate_atoms": 56, "positions_from_the_learned_potential_A": [[-2.09, 6.06, 6.65], [-4.19, 4.82, 8.02], [-2.1, 1.15, 8.04], [0.01, 0.04, 9.57], [-2.1, 3.71, 10.09], [-2.1, 6.01, 11.64], [-4.2, 2.41, 11.56], [-2.1, 1.21, 13.32], [-0.0, 4.85, 13.32], [-4.2, 7.28, 15.04], [-2.1, 3.64, 15.04], [-4.2, 2.43, 16.76], [-2.1, 6.07, 16.76], [-2.1, 1.21, 18.47], [-0.0, 4.85, 18.47], [-2.1, 3.64, 20.19], [4.2, 7.28, 20.19], [-4.2, 2.43, 21.9], [-2.1, 6.07, 21.9], [-4.2, 4.85, 23.62], [-2.1, 1.21, 23.62], [-2.1, 3.68, 25.28], [-4.18, 7.26, 25.33], [-2.1, 6.03, 26.87], [-4.27, 2.44, 27.31], [-4.35, 4.95, 28.78], [-2.1, 1.82, 30.02], [-2.12, 4.57, 30.37], [2.12, 6.06, 6.65], [0.01, 4.82, 8.02], [-6.3, 1.15, 8.04], [-4.2, 0.04, 9.57], [2.11, 3.71, 10.09], [2.1, 6.01, 11.64], [0.0, 2.41, 11.56], [-6.31, 1.21, 13.32], [-4.2, 4.85, 13.32], [0.0, 7.28, 15.04], [-6.31, 3.64, 15.04], [0.0, 2.43, 16.76], [2.1, 6.07, 16.76], [-6.31, 1.21, 18.47], [-4.2, 4.85, 18.47], [2.1, 3.64, 20.19], [-0.0, 7.28, 20.19], [0.0, 2.43, 21.9], [2.1, 6.07, 21.9], [0.0, 4.85, 23.62], [-6.31, 1.21, 23.62], [-6.31, 3.62, 25.51], [-0.04, 7.27, 25.33], [2.1, 6.07, 26.88], [0.06, 2.44, 27.32], [0.13, 4.95, 28.79], [-6.3, 1.15, 28.78], [-6.31, 3.5, 30.19], [-0.02, 6.78, 53.64], [-1.43, 4.31, 53.83], [1.41, 4.4, 53.83], [-6.33, 0.72, 51.55], [-0.75, 5.59, 51.62], [0.71, 3.12, 51.62], [-2.12, 5.57, 49.45], [0.7, 5.53, 49.48], [-0.74, 3.18, 49.48], [-0.02, 4.36, 47.35], [-7.05, 1.96, 47.35], [-1.4, 6.74, 47.35], [-0.02, 6.78, 45.22], [-1.4, 4.32, 45.22], [1.36, 4.39, 45.22], [-6.33, 0.72, 43.09], [-0.74, 5.6, 43.09], [0.7, 3.1, 43.09], [-2.12, 5.57, 40.96], [0.7, 5.53, 40.96], [-0.74, 3.18, 40.96], [-0.02, 4.36, 38.83], [-7.05, 1.96, 38.83], [-1.4, 6.74, 38.83], [-0.02, 6.78, 36.72], [-1.4, 4.32, 36.7], [1.36, 4.42, 36.72], [-6.32, 0.72, 34.62], [-0.7, 5.6, 34.57], [0.71, 3.11, 34.63], [-2.13, 5.55, 32.53], [0.78, 5.64, 32.35], [-0.67, 3.15, 32.46], [-4.22, 4.35, 53.64], [-5.63, 1.88, 53.83], [-2.8, 1.97, 53.83], [2.08, 5.57, 51.55], [-4.96, 3.17, 51.62], [-3.49, 0.69, 51.62], [-6.33, 3.14, 49.45], [-3.51, 3.1, 49.48], [-4.94, 0.76, 49.48], [-4.22, 1.93, 47.35], [1.36, 6.82, 47.35], [-5.6, 4.32, 47.35], [-4.22, 4.36, 45.22], [-5.61, 1.89, 45.22], [-2.84, 1.97, 45.22], [2.08, 5.57, 43.09], [-4.94, 3.18, 43.09], [-3.5, 0.67, 43.09], [-6.32, 3.14, 40.96], [-3.5, 3.1, 40.96], [-4.94, 0.75, 40.96], [-4.22, 1.93, 38.83], [1.36, 6.82, 38.83], [-5.6, 4.32, 38.83], [-4.22, 4.36, 36.73], [-5.6, 1.87, 36.72], [-2.84, 1.96, 36.7], [2.09, 5.59, 34.61], [-4.97, 3.19, 34.62], [-3.53, 0.7, 34.56], [-6.34, 3.16, 32.51], [-3.61, 3.1, 32.45], [-4.98, 0.61, 32.34], [-0.02, 1.93, 53.64], [2.78, 6.73, 53.83], [-2.8, 6.82, 53.83], [-2.12, 3.14, 51.55], [-0.75, 0.74, 51.62], [-3.49, 5.54, 51.62], [-2.12, 0.72, 49.45], [-7.71, 0.67, 49.48], [-4.94, 5.61, 49.48], [-4.22, 6.78, 47.35], [-2.84, 4.39, 47.35], [-1.4, 1.89, 47.35], [-0.02, 1.93, 45.22], [2.8, 6.74, 45.22], [-2.84, 6.82, 45.22], [-2.12, 3.14, 43.09], [-0.74, 0.75, 43.09], [-3.5, 5.53, 43.09], [-2.12, 0.72, 40.96], [-7.71, 0.68, 40.96], [-4.94, 5.61, 40.96], [-4.22, 6.78, 38.83], [-2.84, 4.39, 38.83], [-1.4, 1.89, 38.83], [-0.03, 1.93, 36.73], [2.81, 6.78, 36.7], [-2.85, 6.81, 36.71], [-2.13, 3.13, 34.59], [-0.71, 0.76, 34.54], [-3.53, 5.52, 34.58], [-2.13, 0.71, 32.48], [-7.61, 0.72, 32.33], [-4.94, 5.73, 32.36]], "relaxed_positions_A": [[-2.09, 6.06, 6.65], [-4.19, 4.82, 8.02], [-2.1, 1.15, 8.04], [0.01, 0.04, 9.57], [-2.1, 3.71, 10.09], [-2.1, 6.01, 11.64], [-4.2, 2.41, 11.56], [-2.1, 1.21, 13.32], [0.0, 4.85, 13.32], [-4.2, 7.28, 15.04], [-2.1, 3.64, 15.04], [-4.2, 2.43, 16.76], [-2.1, 6.07, 16.76], [-2.1, 1.21, 18.47], [0.0, 4.85, 18.47], [-2.1, 3.64, 20.19], [4.2, 7.28, 20.19], [-4.2, 2.43, 21.9], [-2.1, 6.07, 21.9], [-4.2, 4.85, 23.62], [-2.1, 1.21, 23.62], [-2.11, 3.65, 25.3], [-4.22, 7.31, 25.3], [-2.05, 6.06, 26.88], [-4.15, 2.42, 27.46], [-4.35, 4.95, 28.7], [-2.1, 1.76, 29.84], [-2.08, 4.47, 30.33], [2.12, 6.06, 6.65], [0.01, 4.82, 8.02], [-6.3, 1.15, 8.04], [-4.2, 0.04, 9.57], [2.11, 3.71, 10.09], [2.1, 6.01, 11.64], [0.0, 2.41, 11.56], [-6.31, 1.21, 13.32], [-4.2, 4.85, 13.32], [0.0, 7.28, 15.04], [-6.31, 3.64, 15.04], [0.0, 2.43, 16.76], [2.1, 6.07, 16.76], [-6.31, 1.21, 18.47], [-4.2, 4.85, 18.47], [2.1, 3.64, 20.19], [0.0, 7.28, 20.19], [0.0, 2.43, 21.9], [2.1, 6.07, 21.9], [0.0, 4.85, 23.62], [-6.31, 1.21, 23.62], [-6.31, 3.6, 25.45], [-0.04, 7.29, 25.28], [2.13, 6.03, 26.8], [0.1, 2.53, 27.31], [0.08, 5.05, 28.7], [-6.3, 1.16, 28.73], [-6.33, 3.49, 30.19], [-0.03, 6.78, 53.62], [-1.44, 4.31, 53.81], [1.4, 4.4, 53.81], [-6.34, 0.71, 51.53], [-0.76, 5.59, 51.6], [0.7, 3.11, 51.6], [-2.13, 5.57, 49.43], [0.68, 5.52, 49.46], [-0.75, 3.18, 49.46], [-0.03, 4.36, 47.33], [-7.06, 1.96, 47.33], [-1.41, 6.74, 47.33], [-0.03, 6.78, 45.2], [-1.41, 4.31, 45.2], [1.35, 4.39, 45.2], [-6.34, 0.71, 43.07], [-0.75, 5.6, 43.07], [0.69, 3.1, 43.07], [-2.13, 5.57, 40.94], [0.69, 5.53, 40.94], [-0.75, 3.18, 40.94], [-0.03, 4.36, 38.81], [-7.06, 1.96, 38.81], [-1.41, 6.74, 38.81], [-0.03, 6.79, 36.68], [-1.41, 4.32, 36.67], [1.36, 4.43, 36.7], [-6.33, 0.7, 34.56], [-0.72, 5.59, 34.54], [0.69, 3.12, 34.61], [-2.14, 5.52, 32.46], [0.72, 5.69, 32.32], [-0.66, 3.11, 32.44], [-4.23, 4.35, 53.62], [-5.64, 1.88, 53.81], [-2.81, 1.97, 53.81], [2.07, 5.57, 51.53], [-4.97, 3.17, 51.6], [-3.5, 0.69, 51.6], [-6.34, 3.14, 49.43], [-3.52, 3.1, 49.46], [-4.95, 0.75, 49.46], [-4.24, 1.93, 47.33], [1.35, 6.82, 47.33], [-5.61, 4.31, 47.33], [-4.23, 4.36, 45.2], [-5.62, 1.89, 45.2], [-2.85, 1.96, 45.2], [2.07, 5.57, 43.07], [-4.96, 3.18, 43.07], [-3.51, 0.67, 43.07], [-6.34, 3.14, 40.94], [-3.52, 3.1, 40.94], [-4.96, 0.75, 40.94], [-4.24, 1.93, 38.81], [1.35, 6.82, 38.81], [-5.61, 4.31, 38.81], [-4.23, 4.37, 36.69], [-5.62, 1.87, 36.69], [-2.86, 1.96, 36.67], [2.06, 5.58, 34.54], [-4.97, 3.18, 34.61], [-3.53, 0.7, 34.52], [-6.33, 3.13, 32.49], [-3.62, 3.09, 32.44], [-5.02, 0.64, 32.31], [-0.03, 1.93, 53.62], [2.77, 6.73, 53.81], [-2.81, 6.82, 53.81], [-2.13, 3.14, 51.53], [-0.76, 0.74, 51.6], [-3.5, 5.54, 51.6], [-2.13, 0.72, 49.43], [-7.72, 0.67, 49.46], [-4.95, 5.61, 49.46], [-4.24, 6.78, 47.33], [-2.85, 4.39, 47.33], [-1.41, 1.89, 47.33], [-0.03, 1.93, 45.2], [2.79, 6.74, 45.2], [-2.85, 6.82, 45.2], [-2.13, 3.14, 43.07], [-0.75, 0.75, 43.07], [-3.51, 5.53, 43.07], [-2.13, 0.71, 40.94], [-7.72, 0.67, 40.94], [-4.96, 5.6, 40.94], [-4.24, 6.78, 38.81], [-2.85, 4.39, 38.81], [-1.41, 1.89, 38.81], [-0.04, 1.91, 36.68], [2.8, 6.77, 36.66], [-2.85, 6.8, 36.68], [-2.13, 3.14, 34.54], [-0.75, 0.76, 34.51], [-3.53, 5.53, 34.56], [-2.14, 0.71, 32.38], [-7.65, 0.71, 32.33], [-4.95, 5.68, 32.35]], "largest_force_eV_per_A": 0.061}, "notes_on_the_results": {"warnings": ["GeTe's bare levels, and so the dipole, are those of its partly filled plane, and may be far from a real surface's. So may the line-up, where the crystals hardly bond.", "Alone, the slab of RuGa₂ has states deep in its gap, as a face that isn't fully reconstructed does. Its bare levels, the dipole and the work may therefore be far from a real surface's, and so may the line-up where the crystals hardly bond.", "In r²SCAN's narrower gaps the two crystals' bands overlap, so charge that passes between them may make the offsets too small.", "The joined cell has rearranged, moving an atom of Te in GeTe by 1.2 Å, and another search could end elsewhere."]}, "run_times": ["structure search with the learned potential PET-MAD and D3 (155 atoms): 274 s on 16 vCPUs (AMD EPYC).", "r²SCAN+rVV10 potentials and edges of a bulk crystal in our DFT code, 2 runs (2 to 6 atoms): 3 to 5 s each on 16 vCPUs (AMD EPYC).", "HSE06 band edges of a bulk crystal in our DFT code, 2 runs (2 to 6 atoms): 5 to 21 s each on 16 vCPUs (AMD EPYC).", "r²SCAN+rVV10 relaxation of a slab in our DFT code, 3 runs (56 to 155 atoms): 60 to 445 s each on 16 vCPUs (AMD EPYC).", "r²SCAN+rVV10 single point of a slab in our DFT code (155 atoms): 505 s on 60 vCPUs (Intel Xeon).", "r²SCAN+rVV10 single point of a slab in our DFT code, 2 runs (56 to 99 atoms): 39 to 162 s each on 16 vCPUs (AMD EPYC)."]}